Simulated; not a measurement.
{"formula": "Na3Dy2(BO3)3", "space_group": "Amm2", "property": "band gap", "method": {"name": "HSE06, without phonons or spin–orbit coupling", "program": "our DFT code", "known_error": "In our tests on crystals other than halides to which it gave 4 to 6 eV, HSE06 missed 14 measured band gaps by 0.4 eV on average, nearly always too narrow, and 28 edges of absorption by as much, either way."}, "notes": ["Real 4f levels can lie within the gap, and absorb light below it.", "The remaining notes are on the crystal's structure and ground state.", "Dy is calculated as trivalent, with its 4f electrons held in the core, so their moment and levels are left out. Its PAW file is pslibrary's, regenerated with an added f projector that was set by agreement with VASP."], "values": {"band_gap_eV": 5.64, "gap_type": "direct", "valence_top_at": "Γ", "conduction_bottom_at": "Γ", "least_direct_gap_eV": 5.64}, "structure": {"cell": {"a": 5.047, "b": 10.962, "c": 6.757}, "sites": [["Na", "2a", 0, 0, 0], ["Na", "2a", 0, 0, 0.4496], ["Na", "2b", 0.5, 0, 0.6958], ["Dy", "4e", 0.5, 0.2099, 0.3325], ["B", "2b", 0.5, 0, 0.1123], ["B", "4d", 0, 0.2235, 0.6559], ["O", "2b", 0.5, 0, 0.3176], ["O", "4d", 0, 0.162, 0.2349], ["O", "4e", 0.5, 0.109, 0.0146], ["O", "8f", 0.2383, 0.1648, 0.6244]], "relaxed_in": "r²SCAN", "starting_structure": "a guess, made by putting other elements into another crystal's structure, and relaxing or resizing it with learned potentials"}, "ground_state": {"method": "r²SCAN", "program": "our DFT code", "energy_above_hull_meV_per_atom": 11, "band_gap_eV": 4.61, "magnetic_order_without_4f_moments": "none"}, "run_times": {"this_property": ["Our DFT code, HSE06 single point with band energies (17 atoms, 36 k-points, bands at 4 k-points): 48 s on 16 vCPUs (Intel Xeon)."]}}